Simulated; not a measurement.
{"property": "migration barrier, by several methods", "host": "InP", "host_structure": "zinc-blende", "defect": "interstitial B", "charge": 3, "unpaired_electrons": 0, "definition": "The highest point of the lowest path that was found on which the guest can travel without end in at least one direction, counted from the defect's lowest form (a form is a relaxed local minimum), at a fixed charge and spin. As for diffusion in equilibrium, the path needn't pass through that form, though a guest that starts there has to get out of it first. The guest may take a host atom's site while that atom stays beside it (within 3.3 Å for the lowest form, unless the path has a lower one, and about 4.7 Å on the way, or 0.3 Å more in the larger cell). It leaves out the energy to form the defect, and any trapping at others. That path is r²SCAN's, for travel in all three dimensions. A rough first look in r²SCAN tried the charges +3, +1 and −1. This one was taken as the lowest of those over part of the gap. It needn't be the stable one at a given Fermi level.", "in_every_method": "The structures are r²SCAN's, in fixed supercells on the host's r²SCAN lattice, and the other methods' values are at those. A method shares the doubts of those that it builds on. There is no zero-point, thermal or spin–orbit term, and the two functionals have no added dispersion term. The values are for supercells with no spin polarisation, and a state with opposite moments on two parts of the defect can be lower. A charged cell has a uniform background, and no correction, which would nearly cancel in a barrier.", "check_against_measurements": "The measured barriers were of guests and vacancies, mostly in silicon, all under 2.1 eV, and none of a halogen. RPA+ and CCSD(T) came no nearer than r²SCAN. The search can miss a lower form or path, which no later method would mend, and a measured barrier can include trapping or be along a harder direction.", "methods": [{"method": "r²SCAN", "program": "dft", "how": "Plane-wave PAW DFT, on the host's r²SCAN lattice, with the supercell fixed and all atoms free. Forms were relaxed from many starts and joined by climbing-image elastic bands, in r²SCAN at 420 eV, in 64 sites with 2×2×2 k-points. The search then went on from its low forms and hops in 216 sites with one mean-value k-point. In all it took 80 relaxations and 48 bands in r²SCAN. r²SCAN's barrier is from single points on the deciding structures, at 520 eV with 2×2×2 k-points. Those runs were made earlier, and aren't among the times below.", "known_error": "It missed 20 measured barriers in covalent semiconductors by 0.11 eV on average (at worst 0.75 too low).", "doubts": ["Some of these results are doubtful; see the notes after them."], "barrier_eV": 1.16, "notes_on_the_results": {"doubts": ["The lowest form's or the saddle's largest moves, in the smaller cell and then in HSE06, add up to over 0.8 Å, so HSE06's value is less sure. That was in the earlier runs, in which HSE06 also relaxed the structures."]}}, {"method": "HSE06", "program": "dft", "how": "r²SCAN's value, plus the change from r²SCAN to HSE06 in self-consistent single points, in 64 sites at 520 eV with 2×2×2 k-points.", "known_error": "It missed 20 measured barriers in covalent semiconductors by 0.14 eV on average (at worst 0.76 too low).", "barrier_eV": 1.35}, {"method": "RPA+ on r²SCAN's orbitals", "program": "dft", "how": "r²SCAN's value, plus the change from r²SCAN to exact exchange with random-phase correlation and a local short-range correction, evaluated once on r²SCAN's orbitals. That is for the whole cell of 64 sites at 500 eV, without the cores' correlation, at the one k-point (½, ½, 0).", "known_error": "It missed 19 measured barriers in covalent semiconductors by 0.11 eV on average (at worst 0.78 too low). Another k-point moved its change by up to 0.24 eV in a test with a small gap, and by 0.03 or less in four others.", "barrier_eV": 1.16, "each_run_with_its_scf": ["20.2 minutes on 32 vCPUs, with 20 GiB", "20.6 minutes on 32 vCPUs, with 20 GiB"]}, {"method": "RPA+ on HSE06's orbitals", "program": "dft", "how": "HSE06's value, plus the change from HSE06 to exact exchange with random-phase correlation and a local short-range correction, evaluated once on HSE06's orbitals. That is for the whole cell of 64 sites at 500 eV, without the cores' correlation, at the one k-point (½, ½, 0).", "known_error": "It missed 20 measured barriers in covalent semiconductors by 0.11 eV on average (at worst 0.77 too low). Other k-points moved its change by up to 0.05 eV in five hops in Si and Ge.", "barrier_eV": 1.17, "each_run_with_its_scf": ["23.8 minutes on 32 vCPUs, with 27 GiB", "25.1 minutes on 32 vCPUs, with 27 GiB"]}, {"method": "CCSD(T) embedded in RPA+", "program": "dft", "how": "The value in RPA+ on HSE06's orbitals, plus the change when coupled cluster with singles, doubles and perturbative triples replaces it for 50 electrons on and around 1 B, 1 In and 5 P, in the same cell and at the same k-point. It keeps about 8 to 11 virtual natural orbitals for each occupied one, with an MP2 correction for more. The rest of the crystal stays in RPA+.", "known_error": "It missed 20 measured barriers in covalent semiconductors by 0.11 eV on average (at worst 0.73 too low). A larger region or more virtual orbitals moved it by up to 0.03 eV in five simple closed-shell hops.", "barrier_eV": 1.19, "each_run_with_its_scf_and_rpa": ["58.1 minutes on 32 vCPUs, with 41 GiB", "52.1 minutes on 32 vCPUs, with 40 GiB"]}], "warnings_in_those_runs": {"correlation_precision": "With these settings, the correlated method runs partly below double precision."}, "structures": {"about": "r²SCAN's places in the smaller cell, in Å, of the atoms near the change, at the minimum and then at the saddle, where like atoms are paired by nearness. The saddle needn't lie beside the minimum, so the arrows needn't show a single hop, and an atom's periodic image may be nearer to the guest than the place that is shown. A star marks CCSD(T)'s region.", "unit_cell_ang": [[5.907, 0.0, 0.0], [0.0, 5.907, 0.0], [0.0, 0.0, 5.907]], "supercell_ang": [[0.0, 0.0, 11.814], [11.814, 0.0, 0.0], [0.0, 11.814, 0.0]], "atoms": ["B* 0.00 0.00 0.00 → 0.01 -0.01 -1.63", "In* -0.42 -0.42 -2.83 → -0.80 -0.69 -3.72", "P* 0.85 -1.55 -0.84 → 0.90 -1.59 -1.14", "P* -1.55 0.86 -0.84 → -1.57 0.89 -1.14", "P* 0.84 0.84 1.55 → 1.09 1.09 1.97", "P* -1.94 -1.94 -4.08 → -2.33 -2.32 -4.47", "P* 1.12 1.11 -4.07 → 1.01 1.00 -3.74", "In 2.83 -0.42 0.45 → 2.60 -0.30 0.49", "In -0.42 2.84 0.44 → -0.29 2.61 0.50"]}, "run_times": ["r²SCAN single point, in the DFT code, 2 runs (65 atoms): 20 s each on 16 vCPUs (AMD EPYC).", "HSE06 single point, in the DFT code, 2 runs (65 atoms): 122 to 148 s each on 16 vCPUs (AMD EPYC).", "RPA+ single point on r²SCAN's orbitals, in the DFT code, 2 runs (65 atoms): 1,212 to 1,235 s each on 32 vCPUs (AMD EPYC).", "RPA+ single point on HSE06's orbitals, in the DFT code, 2 runs (65 atoms): 1,427 to 1,511 s each on 32 vCPUs (AMD EPYC).", "CCSD(T) within RPA+ single point on HSE06's orbitals, in the DFT code, 2 runs (65 atoms): 3,129 to 3,491 s each on 32 vCPUs (AMD EPYC)."]}